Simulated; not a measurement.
{"film": "amorphous In–Ga–Zn oxide (In:Ga:Zn = 3:1:2)", "defect": "one F in place of an O", "series": "F atoms in place of O in amorphous In–Ga–Zn oxide (In:Ga:Zn = 3:1:2), from site to site", "method": "Plane-wave PAW DFT in our DFT code, at the one k-point (¼, ¼, ¼) and at the film's own fixed lattice. r²SCAN found the structures, with the middle of a smooth cutoff at 330 eV in the searches and then at 540 eV. HSE06, DD-PBE0 and HISS are single points at those structures, at 510 eV. DD-PBE0 has 1/ε∞ = 0.26 of exact exchange, by the film's calculated ε∞, and HISS is a double range-separated hybrid. An even number of electrons was relaxed without spin, and then tested for a lower magnetic state in r²SCAN, but not in the hybrids. \"HSE06, relaxed\" is no single point, but has each structure converged again in HSE06. At each charge DFT relaxed starting structures about the site. Where a first round of those gave a form of the wanted sort, with an even number of electrons, a learned potential proposed more. The lowest form of that sort was taken, which needn't be the lowest in the cell. Where hops were searched, it then settled, step by step, into any lower minimum that it reaches with its charge kept, either over less than 0.2 eV or, if that minimum is no hop away, by a way no higher than its lowest hop. The film wasn't annealed about it. At +1 it's the ion F⁻ at the chosen O's site, or within 2.5 Å of it. At −1, r²SCAN searched for a form that traps two further electrons on metals, of which one lies within 4.2 Å of that site or of the ion. Where there is none, or the level (+1/−1) lies over the conduction edge, it's a shallow donor as far as this search shows, and any such trap is at most metastable. Its starts had the ion at or beside its site, so that form and level are for an ion that has had no time to diffuse away. Parting into a neutral vacancy and a distant ion is often lower, and is estimated apart, where both were calculated. That adds the vacancy's formation energy to that of the added ion that is its cell's lowest in r²SCAN, with no interaction or barrier. Charge 0 wasn't searched, since all three traps of one electron that we tested gave it to the band in a larger cell. A hop moves the defect by over 1.5 Å, or changes which anions are bonded to each other. It keeps its charge all the way, and in r²SCAN has a barrier back of at least 0.15 eV. Ways on which the charge leaves for a band weren't aimed at, and don't count. A move of under 2.5 Å counts only if the ion both loses a metal and gains one. Changing places with an O was hardly searched. A hop may only cross the void that it's in, and leaving that can take several times as much, so the lowest doesn't show how mobile it is. Its hops were aimed at places between the film's atoms. Most leave its own site vacant, though an O may move in. Those by way of a second vacancy, which may be far lower, weren't searched. A hop's barrier is r²SCAN's highest saddle over the start, with no zero-point energy or correction for images. Where it has several, those within 0.1 eV of that one were tested too, and some lower ones, as where its prefactor is large. Its rate adds the waiting time over any of them that lengthens the wait by a quarter or more in some method. An untested one may still be the slowest. A rate is along that one way, and counts no time in any minimum but the start. A hop's end may fall further. A single hop may be undone, so these aren't the activation energies of diffusion. Climbing-image nudged elastic bands (NEBs) ran towards the likeliest neighbouring minima. A saddle was sought at each hump, and any that converged was relaxed down both sides, until saddles, or NEBs with no hump, joined the two ends, or a few rounds had run. The lowest hops found are given, with each sort of end in turn. Rates are from harmonic transition-state theory with quantum modes and no thermal expansion, times Skodje and Truhlar's tunnelling factor for a parabolic barrier. A prefactor is one saddle's rate divided by exp(−barrier/kT), so it includes the zero-point energy, which the barrier leaves out. Every method's rate has r²SCAN's prefactor, in which any other mode within 15 cm⁻¹ of zero counts as 15. The modes are the whole cell's, at the lower cutoff. Structures and charges are r²SCAN's. A way that was still unjoined after a few rounds of NEBs was dropped, unless those put it under every joined hop, in which case more were run. In, Ga and Zn count as bonded to O, F or N within 2.65, 2.35 and 2.5 Å, and to Cl within 0.35 more. Two anions are bonded within 2.1 Å, or 2.3 with Cl. A metal's count of O leaves out an added O₂. Its bond to O is broken or made if it passes that length by 0.15 Å on both sides.", "film's_making": "The film is modelled by 7 cubic, periodic and stoichiometric cells of 168 atoms, with no surface and no hydrogen of their own. A learned potential cooled each from a melt, at 10 K/ps from 1,900 to 700 K, at no pressure. 1 more of this film's cells was dropped for beginning to crystallise. r²SCAN relaxed the cells to zero pressure, though a cube keeps a shear stress of about 1 GPa, and aged them: it put a vacancy (neutral, and +2) or a proton at each O, or a hydride beside each metal atom, relaxed, undid that and relaxed again, and kept any form that was over 0.04 eV lower with no O–O or metal–metal bond. A wider search can still find lower ones. A sputtered or ALD film isn't made so, and its structure may differ.", "known_errors": "At 14 sites of seven such defects in two compositions, r²SCAN's search was repeated with about twice the starts and paths. Two, of F and Cl in an O's place, found lower starts and hadn't ended. Of the others' 14 lowest barriers, eight stayed within 0.05 eV, and six fell, by 3 to 23%, so a lower hop is often missed. Converged again in cells four times as large, in r²SCAN at the lower cutoff, 13 barriers moved by 0.06 eV (root mean square; 4% of their mean), and one of them by about 20%. Another, which moves 26 atoms, didn't converge there. At the same structures, 94 r²SCAN barriers, none of them O₂'s, differed in VASP by 0.05 eV (root mean square; 4% of their mean), and the oxide ion's by 9%. Against the RPA at the same structures, 131 barriers of F, Cl, N₂ and the oxide ion differed by 8% in r²SCAN, 4% in HSE06, 5% in DD-PBE0 and 14% in HISS (root mean squares, over their mean of 1.3 eV). These defects' prefactors weren't tested, and nor was the harmonic approximation.", "lab_check": "We know of no measured barrier or rate that is surely this defect's, so these values are unchecked.", "cell": {"atoms": "In36 Ga12 Zn24 O96", "side_Å": 13.01, "film's_density_g/cm³": 6.19}, "site": "cell 5, site 86 (In4), an O that was chosen at random, apart from its cell's others", "charges": [{"charge": "+1", "start": {"it_is": "a fluoride ion", "its_anions": [{"atom": "F", "its_metals_(and_how_many_O_each_has)": "In at 2.12 Å (4 O), In at 2.32 Å (4 O), In at 2.40 Å (5 O), In at 2.43 Å (5 O)", "Bader_charge_e": -0.8}]}, "search": "54 relaxations at neighbouring places, 35 NEBs and 36 saddles, some of which may be the same", "hops": [{"hop": "F moves to another place", "its_move_Å": 2.39, "its_metals": {"kept": "In", "lost": "In3", "gained": "In"}, "from_its_site_at_the_start_and_the_end_Å": [0.1, 2.4], "an_O_ends_within_1_Å_of_where_it_was": true, "saddles_on_the_way": 2, "at_the_highest": "a rearrangement on the way", "film's_change": {"furthest_move": "O by 3.24 Å", "move_over_0.5_Å": "2 O, 1 F, 2 Ga and 1 In", "bonds_broken": "1 In–O, 2 Ga–O and 2 Zn–O", "bonds_made": "5 In–O and 1 Ga–O"}, "saddle": {"its_unstable_mode_moves_most": "O", "its_anions": [{"atom": "F", "its_metals_(and_how_many_O_each_has)": "In at 2.24 Å (5 O), In at 2.33 Å (4 O), In at 2.59 Å (5 O)", "Bader_charge_e": -0.81}], "moving_O's_metals": "In at 2.03 Å (5 O), In at 2.05 Å (4 O), In at 2.11 Å (6 O)", "atoms_within_3.5_Å_of_the_moving_O_xyz": "O 0.00 0.00 0.00; In 0.35 -0.03 -2.00; In -1.08 -1.06 1.38; In 1.30 1.57 0.54; F -2.49 -0.61 -0.42; O 1.03 0.71 2.46; O 1.29 1.94 -1.62; In -2.38 1.59 -0.02; O -0.60 2.71 0.87; O -2.32 0.66 1.97; O 3.17 0.37 -0.13; O -0.33 -1.94 -2.54; O -1.38 -2.91 0.39; O 2.32 -0.75 -2.45", "imaginary_wavenumber_cm⁻¹": 88}, "end": {"it_is": "a fluoride ion", "its_anions": [{"atom": "F", "its_metals_(and_how_many_O_each_has)": "In at 2.26 Å (5 O), In at 2.28 Å (6 O)", "Bader_charge_e": -0.81}]}, "end_over_the_start_eV": {"r²SCAN": 0.83, "HSE06": 0.87, "DD-PBE0": 0.87, "HISS": 0.84, "HSE06, relaxed": 0.87}, "barrier_eV": {"r²SCAN": 1.02, "HSE06": 0.99, "DD-PBE0": 0.98, "HISS": 0.9, "HSE06, relaxed": 1.0}, "barrier's_range_across_methods": {"eV": 0.12, "percent_of_their_mean": 12}, "zero-point_change_eV": 0.02, "rates": {"100 °C": {"prefactor_THz": 14.0, "log10_of_the_rate_per_second": {"r²SCAN": -0.6, "HSE06": -0.3, "DD-PBE0": -0.2, "HISS": 1.0, "HSE06, relaxed": -0.3}, "range_in_decades": 1.6}, "250 °C": {"prefactor_THz": 16.0, "log10_of_the_rate_per_second": {"r²SCAN": 3.4, "HSE06": 3.6, "DD-PBE0": 3.7, "HISS": 4.5, "HSE06, relaxed": 3.6}, "range_in_decades": 1.1}, "400 °C": {"prefactor_THz": 17.0, "log10_of_the_rate_per_second": {"r²SCAN": 5.6, "HSE06": 5.8, "DD-PBE0": 5.9, "HISS": 6.5, "HSE06, relaxed": 5.8}, "range_in_decades": 0.9}}}], "barriers_of_the_other_hops_that_were_found,_in_r²SCAN_at_the_lower_cutoff_eV": [1.63, 3.52, 3.53], "notes": ["While its hops were searched, it settled 0.09 eV under the first search's lowest form, in r²SCAN, and they start from there.", "r²SCAN's search also met a minimum 0.81 eV under the start, with the defect 2.9 Å away and 4 of the atoms moved by over 0.5 Å."]}], "note_on_the_runs": "A run of rough relaxations has up to four, with the time of all and the steps of the longest.", "run_times": ["rough r²SCAN relaxations of a search, in our DFT code, 15 runs (168 atoms): 432 to 1,297 s each on 4 vCPUs (AMD EPYC, AMD EPYC 9755, Intel Xeon).", "rough r²SCAN bands, with their saddles and descents, in our DFT code, 35 runs (168 atoms): 238 to 5,177 s each on 4 vCPUs (AMD EPYC, AMD EPYC 9755, Intel Xeon).", "r²SCAN saddle search and single point, in our DFT code (168 atoms): 259 s on 8 vCPUs (AMD EPYC).", "single points in HSE06, DD-PBE0, HISS, with the search for lower states, in our DFT code, 2 runs (168 atoms): 40 to 41 s each on one H100.", "HSE06 saddle search and single point, in our DFT code (168 atoms): 31 s on one H100.", "r²SCAN relaxation and single point, in our DFT code (168 atoms): 175 s on 8 vCPUs (AMD EPYC).", "HSE06 relaxation and single point, in our DFT code (168 atoms): 24 s on one H100.", "the whole cell's rough r²SCAN force constants, by finite differences, in our DFT code, 2 runs (168 atoms): 197 to 199 s each on one H100."]}